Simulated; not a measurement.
{"formula": "NaB12CP", "space_group": "Ima2", "property": "band gap", "method": {"name": "HSE06, without phonons or spin–orbit coupling, but for the values that name the coupling", "program": "dft", "known_error": "In our tests on 150 semiconductors to which it gave 1 to 4 eV, HSE06 missed the measured gap by 0.3 eV on average, and was up to about 1 eV too narrow in ionic ones."}, "notes": ["Coordinates of k are in the reciprocal axes of the conventional cell."], "structure": {"cell": {"a": 5.754, "b": 8.201, "c": 10.252}, "sites": [["Na", "4b", 0.25, 0.0877, 0], ["B", "4b", 0.25, 0.5717, 0.1528], ["B", "4b", 0.25, 0.5934, 0.8315], ["B", "4b", 0.25, 0.7153, 0.4103], ["B", "4b", 0.25, 0.726, 0.5764], ["B", "8c", 0.0067, 0.1968, 0.6612], ["B", "8c", 0.0067, 0.713, 0.8225], ["B", "8c", 0.0871, 0.5918, 0.6847], ["B", "8c", 0.0908, 0.5838, 0.3025], ["C", "4b", 0.25, 0.1198, 0.5969], ["P", "4b", 0.25, 0.115, 0.4134]], "relaxed_in": "r²SCAN", "starting_structure": "a guess, made by putting other elements into another crystal's structure, and relaxing or resizing it with learned potentials"}, "values": {"band_gap_eV": 3.4, "gap_type": "indirect", "valence_top_at": "zone-boundary point k = (0, 0, 1)", "conduction_bottom_at": "zone-boundary point k = (0.5, 0.5, 0)", "least_direct_gap_eV": 3.83, "least_direct_gap_at": "zone-boundary point k = (0.5, 0.5, 0)", "band_gap_with_spin_orbit_eV": 3.4}, "ground_state": {"method": "r²SCAN", "program": "dft", "energy_above_hull_meV_per_atom": 0, "band_gap_eV": 2.78, "magnetic_order": "none"}, "notes_on_the_results": {"notes": ["Spin–orbit coupling doesn't change the gap in r²SCAN on this structure, and so is taken not to change HSE06's."]}, "run_times": {"this_property": ["HSE06 single point with band energies (30 atoms, 45 k-points, bands at 7 k-points): 25 s on 16 vCPUs (Intel Xeon).", "r²SCAN+SOC single point with band energies (30 atoms, 45 k-points, with a search for the band edges over many further k-points): 68 s on 16 vCPUs (Intel Xeon).", "Together these used 25 vCPU-minutes.", "Of these, the runs added for a study of the band edges with spin–orbit coupling (methods run: r²SCAN+SOC) used 18 vCPU-minutes.", "A calculation may also rest on runs that weren't added for it."]}}